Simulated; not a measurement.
{"formula": "Rb3K2AtO6", "space_group": "C2/m", "property": "orbital make-up of the electronic states", "method": {"name": "r²SCAN, with Löwdin's projections of the states", "program": "our DFT code", "known_error": "In our tests on 61 crystals, our DFT code and VASP agreed within 0.05 eV on a centre and 1 point on a share nine times in ten, but another choice of orbitals often changes a share by 10 to 60% of itself, and typically moves a centre by 0.1 eV, or by 0.3 for an early metal's d and 0.7 for a metal's p."}, "notes": ["Our DFT code projects the states on free atoms' orbitals, made orthogonal by Löwdin's method, and our own script averages over energy, so counts and shares are approximate.", "A shell's centre is the mean energy of the middle 80% of its filled states, over all its element's atoms, and its marks are the means around their 10% and 90% points. Its count includes its share of the bonds, so a formally empty shell has one too.", "What a shell has below the lowest energy that is counted, as in the 2s bands of N, O and F, is left out, so its count can be short.", "Energies are from the valence-band top, and states are counted down to −12 eV, or −17 for Rb 4p and K 3p. A shell may have gaps between its marks, so its centre is a mean and needn't be a level. Weight in a distant band can pull a mark far out, and the centre too.", "The shares of the highest filled and the lowest empty state are means over any states that are degenerate with them. Those within 0.3 eV can differ, since a flatter band nearby can outweigh that state.", "These states are calculated without spin–orbit coupling, which would split At 6p and Rb 4p.", "The remaining notes are on the crystal's structure and ground state.", "Nearly all the compounds of At from which the hull is built are copies of like elements' compounds, so a missing competing phase is likelier than usual.", "Spin–orbit coupling, left out unless a result names it, is strong in At. In our r²SCAN tests it raised four astatides' formation energies by 0.2 eV per At atom, lowered KAtF₄'s by as much, and narrowed the astatides' gaps by up to 0.9 eV.", "The gap in r²SCAN is typically 20 to 30% too narrow, by our tests."], "caution": "Some of these results are doubtful; see the notes after them.", "values": {"filled_shells": {"Rb 4p": {"electrons_per_atom": 5.9, "centre_eV": -9.95, "lower_mark_eV": -10.5, "upper_mark_eV": -9.6}, "K 3p": {"electrons_per_atom": 6.0, "centre_eV": -11.81, "lower_mark_eV": -12.0, "upper_mark_eV": -11.5}, "At 6p": {"electrons_per_atom": 1.6, "centre_eV": -4.62, "lower_mark_eV": -4.7, "upper_mark_eV": -4.5}, "O 2p": {"electrons_per_atom": 5.1, "centre_eV": -1.19, "lower_mark_eV": -4.0, "upper_mark_eV": -0.1}}, "shares_within_0.3_eV_of_the_valence_band_top_percent": {"O 2p": 97, "the rest": 3}, "shares_within_0.3_eV_of_the_conduction_band_bottom_percent": {"O 2p": 60, "the rest": 40}, "shares_of_the_highest_filled_state_percent": {"O 2p": 98, "the rest": 2}, "shares_of_the_lowest_empty_state_percent": {"O 2p": 53, "the rest": 47}}, "structure": {"cell": {"a": 6.594, "b": 11.249, "c": 6.581, "beta": 109.46}, "sites": [["Rb", "2a", 0, 0, 0], ["Rb", "4g", 0, 0.3239, 0], ["K", "4h", 0, 0.1652, 0.5], ["At", "2d", 0, 0.5, 0.5], ["O", "4i", 0.315, 0, 0.6914], ["O", "8j", 0.1892, 0.3725, 0.687]], "relaxed_in": "r²SCAN", "starting_structure": "a guess, made by putting other elements into another crystal's structure, with its cell estimated from like compounds, by learned potentials and a fit to DFT's volumes"}, "ground_state": {"method": "r²SCAN", "program": "our DFT code", "energy_above_hull_meV_per_atom": 0, "magnetic_order": "none"}, "notes_on_the_results": {"notes": ["The highest energy at which Rb 4p holds most of the states is −9.52 eV, and the next band begins 4.80 eV above that. The highest energy at which K 3p holds most of the states is −11.37 eV, with no empty range between that and the next filled states.", "The rest of the states lies in shells that aren't named, such as most elements' outer s, or in no orbital, as between the atoms. At the conduction-band bottom it is so large that the named shells are a poor description. Most metals' empty p shells aren't projected on, so their neighbours' counts and shares take in part of that weight."]}, "run_times": {"this_property": ["Our DFT code, r²SCAN single point with density of states (12 atoms, 100 k-points, 900-point k-mesh for the density of states): 28 s on 16 vCPUs (Intel Xeon)."]}}